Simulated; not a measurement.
{"formula": "Ag2Cd3P10", "space_group": "R3m", "property": "effective masses", "method": {"name": "r²SCAN without spin–orbit coupling or phonons, as the bare bands' conductivity masses, averaged over each edge's carriers at 300 K", "program": "The DFT code and BoltzTraP2 26.3.1", "known_error": "In our tests against HSE06 with spin–orbit coupling, r²SCAN's mean masses were 8% off for the electrons of 12 semiconductors and 13% off for the holes of nine, which were mostly too light."}, "notes": ["A carrier's mass is the harmonic mean over directions.", "The distance to the next band is the least at one k-point, among the states within 0.1 eV of the edge.", "Coordinates of k are in the reciprocal axes of the conventional cell.", "The remaining notes are on the crystal's structure and ground state.", "The gap in r²SCAN is typically 20 to 30% too narrow, by our tests."], "values": {"electron_mass_mₑ": 0.27, "electron_masses_by_direction_mₑ": {"in the ab plane": 0.29, "along c": 0.24}, "electron_density_of_states_mass_mₑ": 0.54, "effective_density_of_conduction_states_at_300_K_per_cm3": 9.9e+18, "conduction_bottom_at": "zone-boundary point k = (0, 0.5, 1)", "distance_to_the_next_conduction_band_eV": 0.75, "hole_mass_mₑ": 0.53, "hole_masses_by_direction_mₑ": {"in the ab plane": 0.62, "along c": 0.42}, "hole_density_of_states_mass_mₑ": 2.1, "effective_density_of_valence_states_at_300_K_per_cm3": 7.6e+19, "valence_top_at": "near k = (0.21, 0.26, 1.45)", "distance_to_the_next_valence_band_eV": 0.0}, "structure": {"cell": {"a": 7.642, "c": 18.471}, "sites": [["Ag", "3a", 0, 0, 0], ["Ag", "3a", 0, 0, 0.4004], ["Cd", "9b", 0.1288, 0.8712, 0.8713], ["P", "3a", 0, 0, 0.5343], ["P", "9b", 0.1598, 0.8402, 0.7293], ["P", "9b", 0.1773, 0.8227, 0.2408], ["P", "9b", 0.1782, 0.8218, 0.3592]], "relaxed_in": "r²SCAN", "starting_structure": "a guess, made by putting other elements into another crystal's structure, and relaxing or resizing it with learned potentials"}, "ground_state": {"method": "r²SCAN", "program": "dft", "energy_above_hull_meV_per_atom": 0, "magnetic_order": "none"}, "run_times": {"this_property": ["r²SCAN single point with band energies, 2 runs (15 atoms, 3×3×3 k-mesh): 8 s (bands at 1 k-point) and 26 s (bands at 32 k-points) on 4 vCPUs (Intel Xeon).", "r²SCAN single point with band energies, 5 runs (15 atoms, 3×3×3 k-mesh): from 25 s (bands at 242 k-points) to 52 s (bands at 320 k-points) on 16 vCPUs (Intel Xeon), summing to 2.8 min.", "BoltzTraP2, band interpolation and Boltzmann transport (15 atoms, 8 bands, 689 irreducible k-points): 15 s on 4 vCPUs (Intel Xeon).", "Together these used 48 vCPU-minutes."]}}